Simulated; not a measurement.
{"formula": "Cr4P3", "space_group": "C2/m", "property": "altermagnetism and spin splitting", "method": {"name": "r²SCAN", "program": "dft", "known_error": "Its classing of a given order agreed with a second analysis for all 137 antiferromagnets in our tests, so it is as sure as the calculated order and structure."}, "notes": ["These values belong to the calculated collinear order, which may well not be the real one, and another order would have others.", "The remaining notes are on the crystal's structure and ground state.", "r²SCAN can give a metal moments that are too large, or that the real one lacks, and can choose the wrong order.", "r²SCAN's large moments on Cr made several metals' volumes over 5% too large in our tests."], "caution": "The crystal's structure or ground state is in some doubt; see the notes after the results.", "structure": {"cell": {"a": 12.758, "b": 3.486, "c": 8.844, "beta": 100.48}, "sites": [["Cr", "2a", 0, 0, 0], ["Cr", "2c", 0, 0, 0.5], ["Cr", "4i", 0.2215, 0, 0.1677], ["Cr", "4i", 0.3462, 0, 0.5622], ["Cr", "4i", 0.4339, 0, 0.2716], ["P", "4i", 0.064, 0, 0.2731], ["P", "4i", 0.1777, 0, 0.6453], ["P", "4i", 0.3621, 0, 0.0064]], "relaxed_in": "r²SCAN", "starting_structure": "a guess, made by putting other elements into another crystal's structure, and relaxing or resizing it with learned potentials"}, "values": {"is_altermagnet": false, "largest_spin_moment_within_a_sphere_μB": 2.65}, "ground_state": {"method": "r²SCAN", "program": "dft", "energy_above_hull_meV_per_atom": 0, "magnetic_order": "antiferromagnetic"}, "notes_on_the_results": {"notes": ["In the calculated order, spins are opposed in all of the Cr3–Cr5 pairs at 2.70 Å and in all of the Cr4–Cr5 pairs at 2.92 Å. An element's sites are numbered as they come in the structure. The real crystal's pattern can be another.", "It isn't an altermagnet, since a translation takes one spin's atoms to the other's, which makes the two spins' bands the same at every k-point. None of the orders that were searched is one.", "The remaining notes are on the crystal's structure and ground state.", "Learned potentials relaxed some other structures of this formula and put them higher, and DFT didn't calculate them, so one may still be lower."]}}